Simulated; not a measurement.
{"formula": "Ac2TcO5", "space_group": "I4/m", "property": "Bader charges", "method": {"name": "r²SCAN, with Bader's analysis of the density", "program": "our DFT code", "known_error": "In our tests on over 100 crystals, our DFT code's and VASP's mean charges of an element differed by 0.01 e in the median, and by about 0.3 e at most, in perchlorates, where our DFT code's match a calculation with all the electrons."}, "notes": ["Sites are numbered by element in the order of the structure's list, and are given only where an element's atoms differ by 0.05 e or more.", "A Bader charge is not an oxidation state: in a salt it's usually smaller, and in an alloy it also counts how the atoms share the space.", "Our own script averages the atoms' charges, and gives any maximum of the density on a bond between two like atoms of a non-metal or metalloid to those atoms.", "The values leave out spin–orbit coupling."], "structure": {"cell": {"a": 9.183, "c": 6.141}, "sites": [["Ac", "8h", 0.1059, 0.3142, 0], ["Tc", "4e", 0, 0, 0.3209], ["O", "4d", 0, 0.5, 0.25], ["O", "16i", 0.0919, 0.818, 0.2495]], "relaxed_in": "r²SCAN", "starting_structure": "a guess, made by putting other elements into another crystal's structure, and relaxing or resizing it with learned potentials"}, "values": {"mean_charges_e": {"Ac": 2.31, "Tc": 1.77, "O": -1.28}, "charges_of_unlike_sites_e": {"O1": -1.45, "O2": -1.24}, "mean_basin_volumes_Å3": {"Ac": 21.5, "Tc": 12.7, "O": 14.8}}, "ground_state": {"method": "r²SCAN", "program": "our DFT code", "energy_above_hull_meV_per_atom": 0, "magnetic_order": "none"}, "notes_on_the_results": {"notes": ["The remaining notes are on the crystal's structure and ground state.", "At its size, the gap in r²SCAN is typically 20 to 40% too narrow, by our tests, and can be under half the real one."]}, "run_times": {"this_property": ["Our DFT code, r²SCAN single point with Bader charges (16 atoms, 160 k-points): 41 s on 4 vCPUs (Intel Xeon)."]}}